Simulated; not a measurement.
{"material": "P-3m1 CaMg₂N₂(10-11) on R-3m SrCN₂(11-20)", "family": "junctions of semiconductors and insulators", "design": {"substrate": "SrCN2", "film": "CaMg2N2", "fit": 1}, "method": "One abrupt interface between two stoichiometric slabs in vacuum, at 0 K, with the film strained to the substrate. Indices are on the axes of each space group's standard setting. Each crystal was relaxed beforehand in r²SCAN+rVV10 in VASP. The learned potential PET-MAD ranked its faces and endings, and with D3 chose the arrangement, and but for magnetic metals and some other magnets set the film's thinning and inner displacements and each slab's far face, which DFT holds as they are. r²SCAN+rVV10 in our DFT code (PAW, 480 eV, dipole correction) relaxed up to 6 Å on each side of the interface, and the same atoms of each slab alone, for up to three pairs of endings. The values are those of the pair with the highest work of separation less the cost of its two cuts, which is the potential's less what the bare slabs gain in DFT. Band edges are those of the unstrained bulk crystals in HSE06, plus any spin–orbit shift from r²SCAN in VASP, lined up by the atoms' potentials in each slab's middle, and followed to the interface along any field there.", "check_against_measurements": {"summary": "The valence offsets were compared with published measurements on 103 pairs, whatever face was measured, and the conduction offsets on 40, many of them derived from measured gaps. They were 0.91 and 0.93 eV off (root mean square). Half of the valence offsets were within 0.38 eV, but 19 missed by over 1 eV, and the worst by 3.9 eV. Sorted afterwards, those with a face that is said to be made neutral by a partly filled plane, or with a warning of a field, did no better than predicting no change, and those with a gap of over 6 eV were about 1.2 eV off. The work and the dipole are unchecked. About a fifth of the library was added after this comparison: most of its magnets, ordered alloys and semimetals, every crystal of over 24 atoms, and those with Pr, Nd or a noble gas.", "properties": {"valence offset": {"bar": "missed, with a mean error in a change of 0.92 eV, against a bar of 0.35 and 1.76 for predicting no change", "least_change_taken_as_resolved": "0.95 eV"}, "conduction offset": {"bar": "missed, with a mean error in a change of 0.70 eV, against a bar of 0.35 and 1.42 for predicting no change", "least_change_taken_as_resolved": "0.95 eV"}}}, "known_limit": "Our DFT code often warns that a k-mesh, which is shifted off Γ, lacks the crystal's symmetry. For 107 bulk crystals with that warning, the HSE06 gaps were within 0.1 eV of VASP's. Its effect on the slabs is untested.", "warnings": ["Nothing tests how far the two crystals would react in time, or whether this interface could be grown. Other faces, endings or oxygen contents can give very different values."], "substrate": {"formula": "SrCN2", "space_group": "R-3m", "lattice_lengths_A": [3.952, 3.952, 15.122], "face": "(11-20)", "cells_in_the_ending": 1, "outer_planes_before_relaxing": "SrCN₂, SrCN₂ at 2.0 Å", "on_the_relaxed_bare_face": "each element's outermost atom lies at a depth of 0.0 Å for N, 0.0 Å for C and 0.0 Å for Sr", "hse06_gap_eV": 4.41, "r2scan_rvv10_gap_without_spin_orbit_coupling_eV": 3.46, "spin_orbit_coupling_included": true, "bare_ionisation_energy_eV": 4.84, "bare_electron_affinity_eV": 0.43}, "film": {"formula": "CaMg2N2", "space_group": "P-3m1", "lattice_lengths_A": [3.523, 3.523, 6.041], "face": "(10-11)", "cells_in_the_ending": 1, "outer_planes_before_relaxing": "Mg, CaN at 0.7 Å, N at 1.0 Å, Mg at 1.7 Å", "on_the_relaxed_bare_face": "each element's outermost atom lies at a depth of 0.0 Å for Mg, 0.5 Å for N and 0.6 Å for Ca", "note": "The lattice lengths are the unstrained crystal's, and the bare levels the strained film's.", "hse06_gap_eV": 3.31, "r2scan_rvv10_gap_without_spin_orbit_coupling_eV": 2.78, "spin_orbit_coupling_included": false, "bare_ionisation_energy_eV": 3.56, "bare_electron_affinity_eV": 0.26}, "fit": "3 cells of CaMg₂N₂(10-11) on 2 of SrCN₂(11-20), with [2-1-1-3] along [2-201], in 69.0 Å² and 185 atoms; the film is strained by −0.4% and −3.2% in the plane and +1.5% along its normal", "values": {"valence_offset_eV": 1.78, "conduction_offset_eV": 0.68, "work_of_separation_J_per_m2": 0.87, "shortest_distance_across_A": 2.17, "interface_dipole_eV": 0.51, "alignment": "staggered (type II), with the lower conduction edge in SrCN₂ and the higher valence edge in CaMg₂N₂"}, "standard_errors": {}, "definitions": {"valence_offset_eV": "The film's valence edge less the substrate's.", "conduction_offset_eV": "The film's conduction edge less the substrate's.", "work_of_separation_J_per_m2": "The energy to part the interface into two relaxed slabs, with the film still strained.", "shortest_distance_across_A": "The shortest distance between an atom of the substrate and one of the film.", "interface_dipole_eV": "How far joining raises the film's levels against the substrate's, from where a common vacuum level puts them."}, "search": ["the learned potential PET-MAD, with D3's dispersion, relaxed 32 placings, and has a work of separation of 1.03 J/m² for this one", "SrCN₂ ends, before relaxing and in one cell of its face, in SrCN₂, SrCN₂ at 2.0 Å", "CaMg₂N₂ ends, before relaxing and in one cell of its face, in Mg, CaN at 0.7 Å, N at 1.0 Å, Mg at 1.7 Å"], "other_endings": [], "bonding": "shortest distance across 2.17 Å (Mg–N, the film's atom first); contacts within 1.17 times their covalent radii and 0.7 Å of both atoms' shortest: Mg–N 2.9 per nm² at 2.17–2.18 Å, Ca–N 1.4 per nm² at 2.62 Å, N–Sr 2.9 per nm² at 2.66–2.90 Å, Ca–Sr 1.4 per nm² at 3.39 Å", "structure": {"cell_A": [[2.71, 6.236, 0.0], [-8.356, 6.236, 0.0], [0.0, 0.0, 51.2]], "symbols": "Sr C N N Sr C N N Sr C N N Sr C N N Sr C N N Sr C N N Sr C N N Sr C N N Sr C N N Sr C N N Sr C N N Sr C N N Sr C N N Sr C N N Sr C N N Sr C N N Sr C N N Sr C N N Sr C N N Sr C N N Mg N Ca N Mg Mg N Ca N Mg Mg N Ca N Mg Mg N Ca N Mg Mg N Ca N Mg Mg N Ca N Mg Mg N Ca N Mg Mg N Ca N Mg Mg N Ca N Mg Mg N Ca N Mg Mg N Ca N Mg Mg N Ca N Mg Mg N Ca N Mg Mg N Ca N Mg Mg N Ca N Mg Mg N Ca N Mg Mg N Ca N Mg Mg N Ca N Mg Mg N Ca N Mg Mg N Ca N Mg Mg N Ca N Mg", "substrate_atoms": 80, "positions_from_the_learned_potential_A": [[-1.39, 3.13, 6.75], [-0.04, 6.25, 6.66], [0.98, 6.94, 6.67], [-1.05, 5.56, 6.69], [-8.35, 6.24, 8.47], [-6.99, 9.36, 8.58], [-3.05, 3.63, 8.56], [0.25, 2.61, 8.59], [-1.41, 3.12, 10.57], [-0.05, 6.24, 10.52], [1.07, 6.74, 10.52], [-1.18, 5.73, 10.53], [-0.0, 0.0, 12.53], [1.36, 3.12, 12.53], [-3.06, 3.63, 12.53], [0.23, 2.61, 12.53], [-1.41, 3.12, 14.5], [-0.06, 6.24, 14.5], [1.07, 6.74, 14.5], [-1.18, 5.73, 14.5], [-0.0, 0.0, 16.48], [1.36, 3.12, 16.48], [-3.06, 3.63, 16.48], [0.23, 2.61, 16.48], [-1.41, 3.12, 18.45], [-0.06, 6.24, 18.45], [1.07, 6.74, 18.45], [-1.18, 5.73, 18.45], [2.7, 6.23, 20.4], [1.32, 3.11, 20.47], [-3.07, 3.62, 20.5], [0.21, 2.6, 20.51], [-1.44, 3.09, 22.47], [-0.02, 6.2, 22.45], [1.08, 6.73, 22.48], [-1.14, 5.69, 22.44], [-2.83, 6.23, 24.19], [-1.52, 9.38, 24.38], [-3.16, 3.73, 24.41], [0.25, 2.44, 24.44], [-4.21, 9.37, 6.75], [-5.57, 6.25, 6.66], [-4.56, 6.94, 6.67], [-6.58, 5.56, 6.69], [-2.81, 6.24, 8.47], [-4.16, 3.12, 8.58], [-5.87, 9.87, 8.56], [-2.57, 8.85, 8.59], [-4.23, 9.35, 10.57], [-5.59, 6.24, 10.52], [-4.46, 6.74, 10.52], [-6.71, 5.73, 10.53], [-2.82, 6.24, 12.53], [-4.18, 3.12, 12.53], [-5.88, 9.86, 12.53], [-2.59, 8.85, 12.53], [-4.23, 9.35, 14.5], [-5.59, 6.24, 14.5], [-4.47, 6.74, 14.5], [-6.71, 5.73, 14.5], [-2.82, 6.24, 16.48], [-4.18, 3.12, 16.48], [-5.88, 9.86, 16.48], [-2.59, 8.85, 16.48], [-4.23, 9.35, 18.45], [-5.59, 6.24, 18.45], [-4.47, 6.74, 18.45], [-6.71, 5.73, 18.45], [-2.81, 6.23, 20.39], [-1.48, 9.35, 20.49], [-5.91, 9.86, 20.44], [-2.6, 8.85, 20.5], [-4.31, 9.35, 22.41], [-5.6, 6.22, 22.38], [-4.5, 6.75, 22.38], [-6.71, 5.69, 22.41], [-8.27, 6.23, 24.3], [1.25, 3.12, 24.33], [-6.08, 10.05, 24.27], [-2.59, 8.78, 24.34], [-3.71, 7.86, 44.54], [-4.51, 9.68, 43.97], [-4.57, 3.94, 43.9], [-4.86, 6.35, 43.55], [-5.69, 8.13, 42.87], [-4.18, 10.03, 41.91], [-2.21, 9.73, 41.21], [-5.16, 5.97, 41.03], [-5.39, 8.47, 40.83], [-3.41, 8.19, 40.19], [-4.63, 3.81, 39.12], [-5.45, 5.6, 38.44], [-5.68, 8.09, 38.28], [-3.13, 8.49, 38.12], [-3.95, 10.28, 37.43], [-5.19, 5.91, 36.36], [-6.01, 7.7, 35.68], [-3.46, 8.1, 35.51], [-3.69, 10.58, 35.35], [-4.44, 4.06, 34.67], [-5.75, 8.0, 33.6], [-3.78, 7.72, 32.91], [-4.02, 10.2, 32.75], [-4.18, 4.37, 32.59], [-4.99, 6.16, 31.9], [-3.5, 8.0, 30.81], [-4.32, 9.84, 30.21], [-4.45, 4.0, 29.99], [-4.7, 6.47, 29.81], [-5.54, 8.27, 29.14], [-4.02, 10.16, 28.15], [-4.74, 3.66, 27.57], [-5.07, 6.1, 27.2], [-5.12, 8.56, 27.15], [-3.17, 8.5, 26.39], [-6.49, 9.94, 44.54], [1.06, 5.52, 43.97], [-7.35, 6.01, 43.9], [0.71, 2.19, 43.55], [-0.12, 3.97, 42.87], [1.39, 5.87, 41.91], [-5.0, 11.81, 41.21], [0.41, 1.81, 41.03], [0.19, 4.31, 40.83], [-6.2, 10.27, 40.19], [-7.42, 5.89, 39.12], [0.12, 1.45, 38.44], [-0.11, 3.93, 38.28], [-5.92, 10.57, 38.12], [1.62, 6.12, 37.43], [0.38, 1.75, 36.36], [-0.44, 3.54, 35.68], [-6.24, 10.18, 35.51], [1.88, 6.43, 35.35], [-7.22, 6.14, 34.67], [-0.18, 3.85, 33.6], [-6.57, 9.8, 32.91], [1.55, 6.04, 32.75], [-6.96, 6.44, 32.59], [0.58, 2.0, 31.9], [-6.3, 10.1, 30.84], [1.28, 5.67, 30.2], [-7.25, 6.09, 30.03], [0.85, 2.31, 29.83], [0.01, 4.1, 29.12], [1.62, 5.93, 28.12], [-7.55, 5.69, 27.26], [0.45, 1.96, 27.11], [0.43, 4.43, 27.13], [-5.98, 10.25, 26.43], [-0.92, 5.79, 44.54], [-1.72, 7.6, 43.97], [-1.78, 1.86, 43.9], [-2.08, 4.27, 43.55], [-2.91, 6.05, 42.87], [-1.39, 7.95, 41.91], [0.57, 7.66, 41.21], [-2.38, 3.89, 41.03], [-2.6, 6.39, 40.83], [-0.63, 6.11, 40.19], [-1.85, 1.73, 39.12], [-2.66, 3.53, 38.44], [-2.9, 6.01, 38.28], [-0.35, 6.41, 38.12], [-1.17, 8.2, 37.43], [-2.41, 3.83, 36.36], [-3.22, 5.62, 35.68], [-0.67, 6.02, 35.51], [-0.91, 8.51, 35.35], [-1.65, 1.98, 34.67], [-2.96, 5.93, 33.6], [-1.0, 5.64, 32.91], [-1.23, 8.12, 32.75], [-1.39, 2.29, 32.59], [-2.21, 4.08, 31.9], [-0.72, 5.94, 30.84], [-1.54, 7.72, 30.17], [-1.68, 1.91, 29.97], [-1.92, 4.4, 29.87], [-2.73, 6.11, 29.05], [-1.26, 8.09, 28.16], [-1.99, 1.5, 27.49], [-2.37, 3.82, 26.84], [-2.43, 6.52, 26.89], [-0.41, 6.2, 26.62]], "relaxed_positions_A": [[-1.39, 3.13, 6.75], [-0.04, 6.25, 6.66], [0.98, 6.94, 6.67], [-1.05, 5.56, 6.69], [-8.35, 6.24, 8.47], [-6.99, 9.36, 8.58], [-3.05, 3.63, 8.56], [0.25, 2.61, 8.59], [-1.41, 3.12, 10.57], [-0.05, 6.24, 10.52], [1.07, 6.74, 10.52], [-1.18, 5.73, 10.53], [0.0, 0.0, 12.53], [1.36, 3.12, 12.53], [-3.06, 3.63, 12.53], [0.23, 2.61, 12.53], [-1.41, 3.12, 14.5], [-0.06, 6.24, 14.5], [1.07, 6.74, 14.5], [-1.18, 5.73, 14.5], [0.0, 0.0, 16.48], [1.36, 3.12, 16.48], [-3.06, 3.63, 16.48], [0.23, 2.61, 16.48], [-1.41, 3.12, 18.45], [-0.06, 6.24, 18.45], [1.07, 6.74, 18.45], [-1.18, 5.73, 18.45], [2.7, 6.23, 20.43], [1.33, 3.11, 20.42], [-3.06, 3.62, 20.44], [0.21, 2.6, 20.44], [-1.43, 3.08, 22.45], [-0.02, 6.2, 22.41], [1.09, 6.72, 22.45], [-1.13, 5.68, 22.37], [-2.8, 6.22, 24.2], [-1.5, 9.37, 24.3], [-3.13, 3.72, 24.33], [0.28, 2.46, 24.28], [-4.21, 9.37, 6.75], [-5.57, 6.25, 6.66], [-4.56, 6.94, 6.67], [-6.58, 5.56, 6.69], [-2.81, 6.24, 8.47], [-4.16, 3.12, 8.58], [-5.87, 9.87, 8.56], [-2.57, 8.85, 8.59], [-4.23, 9.35, 10.57], [-5.59, 6.24, 10.52], [-4.46, 6.74, 10.52], [-6.71, 5.73, 10.53], [-2.82, 6.24, 12.53], [-4.18, 3.12, 12.53], [-5.88, 9.86, 12.53], [-2.59, 8.85, 12.53], [-4.23, 9.35, 14.5], [-5.59, 6.24, 14.5], [-4.47, 6.74, 14.5], [-6.71, 5.73, 14.5], [-2.82, 6.24, 16.48], [-4.18, 3.12, 16.48], [-5.88, 9.86, 16.48], [-2.59, 8.85, 16.48], [-4.23, 9.35, 18.45], [-5.59, 6.24, 18.45], [-4.47, 6.74, 18.45], [-6.71, 5.73, 18.45], [-2.81, 6.23, 20.4], [-1.48, 9.36, 20.44], [-5.9, 9.86, 20.4], [-2.6, 8.85, 20.44], [-4.29, 9.36, 22.41], [-5.59, 6.23, 22.36], [-4.48, 6.76, 22.35], [-6.7, 5.7, 22.38], [-8.23, 6.26, 24.37], [1.28, 3.16, 24.2], [-6.06, 10.09, 24.18], [-2.58, 8.78, 24.27], [-3.71, 7.87, 44.49], [-4.51, 9.69, 43.92], [-4.57, 3.94, 43.85], [-4.86, 6.35, 43.5], [-5.69, 8.14, 42.82], [-4.18, 10.04, 41.86], [-2.21, 9.74, 41.16], [-5.16, 5.98, 40.98], [-5.39, 8.47, 40.78], [-3.41, 8.2, 40.14], [-4.63, 3.82, 39.08], [-5.45, 5.61, 38.39], [-5.68, 8.09, 38.23], [-3.13, 8.5, 38.07], [-3.95, 10.29, 37.38], [-5.19, 5.92, 36.31], [-6.01, 7.71, 35.63], [-3.46, 8.11, 35.46], [-3.69, 10.59, 35.3], [-4.44, 4.07, 34.62], [-5.75, 8.01, 33.55], [-3.78, 7.73, 32.86], [-4.02, 10.21, 32.7], [-4.18, 4.37, 32.54], [-4.99, 6.16, 31.85], [-3.5, 8.02, 30.76], [-4.33, 9.85, 30.13], [-4.46, 4.0, 29.94], [-4.72, 6.46, 29.74], [-5.53, 8.27, 29.09], [-4.03, 10.17, 28.08], [-4.75, 3.67, 27.49], [-5.07, 6.1, 27.17], [-5.15, 8.56, 27.08], [-3.19, 8.5, 26.33], [-6.49, 9.95, 44.49], [1.06, 5.53, 43.92], [-7.35, 6.02, 43.85], [0.71, 2.2, 43.5], [-0.12, 3.98, 42.82], [1.39, 5.88, 41.86], [-5.0, 11.82, 41.16], [0.41, 1.82, 40.98], [0.18, 4.32, 40.78], [-6.2, 10.27, 40.14], [-7.42, 5.9, 39.08], [0.12, 1.46, 38.39], [-0.11, 3.94, 38.23], [-5.92, 10.58, 38.07], [1.62, 6.13, 37.38], [0.38, 1.76, 36.31], [-0.44, 3.55, 35.63], [-6.24, 10.19, 35.46], [1.88, 6.44, 35.3], [-7.22, 6.15, 34.62], [-0.18, 3.85, 33.55], [-6.57, 9.8, 32.86], [1.55, 6.05, 32.7], [-6.96, 6.45, 32.54], [0.58, 2.01, 31.85], [-6.31, 10.11, 30.79], [1.28, 5.67, 30.13], [-7.25, 6.09, 30.02], [0.84, 2.3, 29.76], [0.0, 4.11, 29.08], [1.62, 5.93, 28.06], [-7.57, 5.69, 27.13], [0.46, 1.96, 27.13], [0.4, 4.42, 27.06], [-6.01, 10.24, 26.36], [-0.92, 5.79, 44.49], [-1.72, 7.61, 43.92], [-1.78, 1.86, 43.85], [-2.08, 4.27, 43.5], [-2.91, 6.06, 42.82], [-1.39, 7.96, 41.86], [0.57, 7.66, 41.16], [-2.38, 3.9, 40.98], [-2.6, 6.4, 40.78], [-0.63, 6.12, 40.14], [-1.85, 1.74, 39.08], [-2.66, 3.53, 38.39], [-2.9, 6.02, 38.23], [-0.35, 6.42, 38.07], [-1.17, 8.21, 37.38], [-2.41, 3.84, 36.31], [-3.22, 5.63, 35.63], [-0.67, 6.03, 35.46], [-0.91, 8.51, 35.3], [-1.65, 1.99, 34.62], [-2.96, 5.93, 33.55], [-1.0, 5.65, 32.86], [-1.23, 8.13, 32.7], [-1.39, 2.3, 32.54], [-2.21, 4.09, 31.85], [-0.73, 5.95, 30.79], [-1.54, 7.73, 30.11], [-1.69, 1.91, 29.92], [-1.93, 4.39, 29.8], [-2.74, 6.12, 29.01], [-1.27, 8.1, 28.1], [-1.99, 1.5, 27.43], [-2.37, 3.82, 26.83], [-2.44, 6.52, 26.82], [-0.41, 6.2, 26.57]], "largest_force_eV_per_A": 0.036}, "run_times": ["structure search with the learned potential PET-MAD and D3 (185 atoms): 329 s on 16 vCPUs (Intel Xeon).", "r²SCAN+rVV10 potentials and edges of a bulk crystal in our DFT code, 2 runs (4 to 5 atoms): 5 to 8 s each on 16 vCPUs (AMD EPYC).", "HSE06 band edges of a bulk crystal in our DFT code, 2 runs (4 to 5 atoms): 5 to 6 s each on 16 vCPUs (AMD EPYC).", "r²SCAN+rVV10 relaxation of a slab in our DFT code, 3 runs (80 to 185 atoms): 93 to 915 s each on 16 vCPUs (AMD EPYC).", "r²SCAN+rVV10 single point of a slab in our DFT code, 3 runs (80 to 185 atoms): 23 to 141 s each on 16 vCPUs (AMD EPYC)."]}